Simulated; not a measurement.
{"formula": "PbZr3O7", "space_group": "P2_1/m", "property": "Bader charges", "method": {"name": "r²SCAN, with Bader's analysis of the density", "program": "our DFT code", "known_error": "In our tests on over 100 crystals, our DFT code's and VASP's mean charges of an element differed by 0.01 e in the median, and by about 0.3 e at most, in perchlorates, where our DFT code's match a calculation with all the electrons."}, "notes": ["Sites are numbered by element in the order of the structure's list, and are given only where an element's atoms differ by 0.05 e or more.", "A Bader charge is not an oxidation state: in a salt it's usually smaller, and in an alloy it also counts how the atoms share the space.", "Our own script averages the atoms' charges, and gives any maximum of the density on a bond between two like atoms of a non-metal or metalloid to those atoms.", "The values leave out spin–orbit coupling.", "The remaining notes are on the crystal's structure and ground state.", "The gap in r²SCAN is typically 20 to 30% too narrow, by our tests.", "With spin–orbit coupling a gap in r²SCAN is usually too narrow, so it needn't be nearer the real one than the gap without."], "values": {"mean_charges_e": {"Pb": 1.39, "Zr": 2.66, "O": -1.34}, "charges_of_unlike_sites_e": {"O1": -1.29, "O2": -1.3, "O3": -1.36, "O4": -1.37, "O5": -1.35, "O6": -1.39, "O7": -1.31}, "mean_basin_volumes_Å3": {"Pb": 23.7, "Zr": 10.5, "O": 15.4}}, "structure": {"cell": {"a": 7.059, "b": 4.005, "c": 11.647, "beta": 97.64}, "sites": [["Pb", "2e", 0.0164, 0.25, 0.3705], ["Zr", "2e", 0.3125, 0.25, 0.9318], ["Zr", "2e", 0.4498, 0.25, 0.6061], ["Zr", "2e", 0.7623, 0.25, 0.8429], ["O", "2e", 0.0509, 0.25, 0.8592], ["O", "2e", 0.1561, 0.25, 0.5575], ["O", "2e", 0.2455, 0.25, 0.1087], ["O", "2e", 0.4475, 0.25, 0.7863], ["O", "2e", 0.5294, 0.25, 0.4312], ["O", "2e", 0.6391, 0.25, 0.0162], ["O", "2e", 0.7484, 0.25, 0.6712]], "relaxed_in": "r²SCAN", "starting_structure": "a guess, made by putting other elements into another crystal's structure, and relaxing or resizing it with learned potentials"}, "ground_state": {"method": "r²SCAN", "program": "our DFT code", "energy_above_hull_meV_per_atom": 58, "magnetic_order": "none"}, "run_times": {"this_property": ["Our DFT code, r²SCAN single point with Bader charges (22 atoms, 140 k-points): 11 s on 16 vCPUs (AMD EPYC)."]}}